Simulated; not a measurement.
{"formula": "Zr9Cu2P4", "space_group": "P4/mbm", "property": "plasma frequency and Fermi velocity", "method": {"name": "r²SCAN", "program": "The DFT code and BoltzTraP2 26.3.1", "known_error": "In our tests on 28 metals, its plasma frequencies missed the measured ones by 13% in the median and were mostly too high, most of all in the magnets Fe and FeSn, at 1.7 and 2.6 times the measured."}, "notes": ["BoltzTraP2 interpolated the bands from 714 irreducible k-points. The sums over the Fermi surface are at 300 K, without spin–orbit coupling. The plasma frequency is Drude's, unscreened. All electrons are taken to have one mean free path λ, which isn't calculated. Correlations that make electrons heavier are left out."], "values": {"plasma_frequency_eV": 2.24, "rms_fermi_velocity_1e5_m_per_s": 2.05, "resistivity_times_mean_free_path_1e-16_ohm_m2": 21.8, "lowest_plasma_frequency_eV": 1.84, "highest_plasma_frequency_eV": 2.89, "resistivity_times_mean_free_path_along_best_axis_1e-16_ohm_m2": 14.1, "resistivity_times_mean_free_path_along_worst_axis_1e-16_ohm_m2": 29.9}, "structure": {"cell": {"a": 12.109, "c": 3.694}, "sites": [["Zr", "2a", 0, 0, 0], ["Zr", "4g", 0.0961, 0.5961, 0], ["Zr", "4h", 0.3827, 0.8827, 0.5], ["Zr", "8j", 0.1024, 0.8198, 0.5], ["Cu", "4g", 0.2563, 0.7563, 0], ["P", "8i", 0.0536, 0.2248, 0]], "relaxed_in": "r²SCAN", "starting_structure": "a guess, made by putting other elements into another crystal's structure, and relaxing or resizing it with learned potentials"}, "ground_state": {"method": "r²SCAN", "program": "dft", "energy_above_hull_meV_per_atom": 0, "magnetic_order": "none"}, "notes_on_the_results": {"notes": ["The plasma frequency is 1.84 eV in the ab plane and 2.89 along c, with a root mean square of 2.24. On their own k-mesh, these sums have 0.83 states per eV and atom at the Fermi level.", "The resistivity times λ is 29.9 × 10⁻¹⁶ Ω m² in the ab plane and 14.1 along c, with a harmonic mean of 21.8."]}, "run_times": {"this_property": ["r²SCAN single point with band energies, 10 runs (30 atoms, 108 k-points): from 21 s (bands at 27 k-points) to 3.0 min (bands at 320 k-points) on 16 vCPUs, summing to 15 min.", "BoltzTraP2, band interpolation and Boltzmann transport, 5 runs (30 atoms, 20 bands): from 5 s (27 irreducible k-points) to 12 s (714 irreducible k-points) on 4 vCPUs (AMD EPYC), summing to 32 s.", "Together these used 3.9 vCPU-hours."]}}